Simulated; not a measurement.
{"formula": "Ca2Au3Al2", "space_group": "Cmcm", "property": "Bader charges", "method": {"name": "r²SCAN, with Bader's analysis of the density", "program": "our DFT code", "known_error": "In our tests on over 100 crystals, our DFT code's and VASP's mean charges of an element differed by 0.01 e in the median, and by about 0.3 e at most, in perchlorates, where our DFT code's match a calculation with all the electrons."}, "notes": ["Sites are numbered by element in the order of the structure's list, and are given only where an element's atoms differ by 0.05 e or more.", "A Bader charge is not an oxidation state: in a salt it's usually smaller, and in an alloy it also counts how the atoms share the space.", "Our own script averages the atoms' charges, and gives any maximum of the density on a bond between two like atoms of a non-metal or metalloid to those atoms.", "Electrons between the atoms, as in an electride, count as an atom's unless the density has a maximum there.", "The values leave out spin–orbit coupling."], "structure": {"cell": {"a": 4.276, "b": 19.018, "c": 7.343}, "sites": [["Ca", "4c", 0, 0.0578, 0.25], ["Ca", "4c", 0, 0.8519, 0.25], ["Au", "4c", 0, 0.2261, 0.25], ["Au", "8f", 0, 0.4319, 0.0509], ["Al", "8f", 0, 0.3025, 0.5571]], "relaxed_in": "r²SCAN", "starting_structure": "a guess, made by putting other elements into another crystal's structure, and relaxing or resizing it with learned potentials"}, "values": {"mean_charges_e": {"Ca": 1.43, "Au": -2.0, "Al": 1.58}, "charges_of_unlike_sites_e": {"Ca1": 1.47, "Ca2": 1.39, "Au1": -3.15, "Au2": -1.43}, "mean_basin_volumes_Å3": {"Ca": 13.9, "Au": 34.1, "Al": 9.6}}, "ground_state": {"method": "r²SCAN", "program": "our DFT code", "energy_above_hull_meV_per_atom": 0, "magnetic_order": "none"}, "run_times": {"this_property": ["Our DFT code, r²SCAN single point with Bader charges (14 atoms, 320 k-points): 16 s on 16 vCPUs (AMD EPYC)."]}}